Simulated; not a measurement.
{"material": "amorphous Si₇₃La₂₇ oxide", "family": "silicate, aluminate and oxynitride glasses", "design": {"Al": 0, "Mg": 0, "Sr": 0, "La": 27, "Y": 0, "Sc": 0, "Ta": 0, "Ti": 0, "nitrogen": 0}, "nominal_atomic_percent": {"Si": 25.48, "La": 9.42, "O": 65.1}, "method": "One small cell of this glass, which a learned potential quenched from the melt. r²SCAN in the DFT code relaxed the atoms without spin, in a cell whose volume the potential had set, and HSE06 was run on the result. A gap lies between a cell's highest filled and lowest empty levels at Γ, so tail and defect states count. The formation energy is from the elements' crystals and O₂ and N₂ molecules, with no correction. The quench is many orders of magnitude faster than any real melt's, and the glass has no hydrogen or pores, so a deposited film may be denser or lighter. This composition may crystallise or unmix when it is really melted.", "check_against_measurements": "None of these values has been checked against measurements.", "atoms_in_the_cell": {"La": 8, "O": 54, "Si": 21}, "shows_crystalline_order": false, "formation_energy_ev_per_atom": -3.133, "r2scan_gap_ev": 4.561, "hse06_gap_ev": 5.897, "relaxation": {"converged": true, "steps": 12, "energy_change_ev": -0.156, "largest_force_left_ev_per_angstrom": 0.009}, "structure_from_the_learned_potential": {"cubic_cell_side_angstrom": 10.79, "positions_angstrom": {"La": [[2.819, 5.811, 0.688], [6.257, 5.085, 1.865], [0.733, 6.877, 6.666], [9.553, 6.191, 2.663], [6.549, 8.137, 4.689], [5.964, 1.741, 7.116], [8.364, 8.907, 7.661], [1.365, 3.411, 8.334]], "O": [[10.248, 0.395, 9.156], [7.67, 6.826, 6.532], [9.466, 7.082, 8.961], [5.965, 9.024, 0.918], [5.522, 5.511, 7.236], [4.216, 0.024, 7.874], [7.151, 7.809, 9.737], [3.318, 8.567, 6.903], [5.622, 10.696, 2.843], [7.513, 5.354, 8.889], [4.06, 3.89, 0.078], [10.511, 4.77, 6.89], [4.686, 8.615, 9.323], [1.821, 2.46, 1.804], [7.314, 6.746, 3.185], [3.096, 1.849, 9.443], [6.831, 3.086, 1.09], [0.706, 4.947, 1.74], [7.912, 0.511, 7.918], [0.476, 8.482, 2.395], [8.348, 2.189, 9.838], [5.367, 1.449, 5.019], [0.047, 9.003, 7.821], [7.963, 9.739, 2.674], [0.283, 9.202, 10.63], [4.017, 1.312, 0.962], [2.004, 10.268, 9.07], [2.728, 5.366, 7.617], [9.745, 3.093, 4.989], [8.001, 9.931, 5.262], [10.283, 10.295, 3.993], [0.541, 3.341, 10.477], [4.267, 3.228, 7.42], [5.133, 6.616, 0.288], [8.408, 1.374, 3.651], [3.973, 7.406, 4.613], [2.478, 8.025, 0.783], [4.283, 9.86, 4.817], [10.133, 2.728, 2.218], [5.695, 1.942, 9.824], [8.374, 6.046, 0.567], [10.214, 7.692, 4.672], [4.009, 4.835, 5.298], [1.753, 6.1, 4.669], [8.278, 4.212, 3.196], [5.968, 9.05, 7.026], [1.855, 10.575, 1.513], [9.711, 2.471, 7.595], [7.211, 0.485, 0.67], [1.863, 1.447, 7.285], [7.826, 4.11, 6.637], [3.254, 0.985, 3.403], [3.795, 5.537, 2.785], [1.718, 8.996, 4.809]], "Si": [[9.066, 1.373, 8.646], [1.335, 9.086, 1.091], [7.146, 5.503, 7.304], [4.586, 9.177, 7.809], [4.233, 2.346, 10.514], [4.095, 4.748, 6.934], [3.287, 5.881, 4.286], [8.669, 10.585, 3.938], [0.548, 3.37, 1.309], [2.69, 1.121, 1.895], [5.684, 7.993, 10.477], [4.643, 0.467, 4.011], [9.424, 3.659, 6.466], [9.098, 2.855, 3.478], [2.765, 0.678, 8.335], [8.246, 6.513, 9.815], [0.283, 8.874, 3.983], [0.436, 9.856, 9.139], [3.251, 8.724, 5.264], [7.06, 1.959, 0.015], [6.683, 10.208, 1.737]]}}, "structure_relaxed_by_dft": {"cubic_cell_side_angstrom": 10.79, "positions_angstrom": {"La": [[2.788, 5.758, 0.743], [6.267, 5.058, 1.827], [0.745, 6.838, 6.668], [9.546, 6.207, 2.672], [6.536, 8.064, 4.713], [5.939, 1.731, 7.069], [8.369, 8.885, 7.685], [1.353, 3.371, 8.31]], "O": [[10.273, 0.44, 9.155], [7.688, 6.796, 6.546], [9.452, 7.118, 8.98], [5.976, 8.969, 0.92], [5.513, 5.557, 7.308], [4.203, 0.018, 7.887], [7.111, 7.786, 9.689], [3.327, 8.559, 6.889], [5.642, 10.664, 2.83], [7.554, 5.329, 8.9], [4.082, 3.881, 0.074], [10.463, 4.775, 6.881], [4.642, 8.598, 9.337], [1.852, 2.467, 1.777], [7.301, 6.707, 3.209], [3.101, 1.874, 9.425], [6.83, 3.015, 1.116], [0.675, 4.922, 1.823], [7.929, 0.505, 7.899], [0.486, 8.489, 2.425], [8.355, 2.191, 9.84], [5.45, 1.504, 4.935], [0.057, 9.009, 7.871], [7.987, 9.717, 2.626], [0.227, 9.252, 10.668], [4.027, 1.292, 0.927], [2.011, 10.264, 9.155], [2.696, 5.368, 7.583], [9.694, 3.08, 4.988], [7.972, 9.897, 5.21], [10.271, 10.314, 3.984], [0.597, 3.428, 10.495], [4.277, 3.255, 7.361], [5.122, 6.581, 0.271], [8.377, 1.358, 3.631], [3.977, 7.493, 4.568], [2.389, 7.982, 0.731], [4.296, 9.953, 4.883], [10.15, 2.654, 2.215], [5.709, 1.951, 9.797], [8.349, 6.067, 0.573], [10.235, 7.723, 4.708], [4.081, 4.946, 5.311], [1.783, 6.135, 4.712], [8.302, 4.197, 3.157], [5.973, 9.055, 7.069], [1.888, 10.558, 1.522], [9.697, 2.481, 7.596], [7.196, 0.441, 0.609], [1.841, 1.386, 7.306], [7.775, 4.084, 6.64], [3.294, 1.008, 3.382], [3.811, 5.568, 2.807], [1.724, 9.048, 4.816]], "Si": [[9.061, 1.373, 8.637], [1.317, 9.089, 1.094], [7.138, 5.491, 7.336], [4.582, 9.173, 7.824], [4.252, 2.348, 10.498], [4.101, 4.79, 6.939], [3.31, 5.943, 4.292], [8.654, 10.568, 3.91], [0.552, 3.363, 1.33], [2.713, 1.12, 1.877], [5.659, 7.96, 10.466], [4.691, 0.493, 3.989], [9.379, 3.655, 6.465], [9.094, 2.828, 3.452], [2.757, 0.664, 8.369], [8.239, 6.512, 9.819], [0.287, 8.907, 4.002], [0.431, 9.88, 9.171], [3.257, 8.793, 5.256], [7.06, 1.941, 10.79], [6.696, 10.176, 1.705]]}}, "run_times": ["a learned potential's quench at 7 K/ps in LAMMPS, 4 melts to a run, 4 runs (401 atoms): 4,467 to 4,657 s each on 4 vCPUs (AMD EPYC, Intel Xeon).", "a learned potential's quench of 6 small cells in LAMMPS (80 atoms): 270 s on 4 vCPUs (Intel Xeon).", "r²SCAN relaxation, 6 runs (78 to 83 atoms): 27 to 140 s each on 16 vCPUs (AMD EPYC, Intel Xeon).", "r²SCAN single point, 6 runs (78 to 83 atoms): 6 to 14 s each on 16 vCPUs (AMD EPYC, Intel Xeon).", "HSE06 single point, 6 runs (78 to 83 atoms): 15 to 59 s each on 16 vCPUs (AMD EPYC, Intel Xeon)."]}